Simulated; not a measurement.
{"series": "Adsorption of chlorinating gases on bare GaN(10-10)", "what_changes": "the gas", "about": "These values are gathered from the members' own records, and the series may have further members that aren't given here. A pair of members is compared in the methods that have both. The methods disagree on it if two put it in opposite orders, each by more than any stated margin, and it's otherwise too close to tell if one is within that margin. Signs are counted likewise. A percentage is null where the mean size is within the margin. Agreement between methods doesn't show that they're right.", "quantities": [{"quantity": "adsorption energy, in eV", "methods_and_checks": ["Plane-wave PAW DFT, with one adsorbate in a periodic slab's cell. A learned potential proposed the poses, r²SCAN+rVV10 relaxed the best, and the other functionals took its lowest structure, which they relaxed again on metals and left as it was elsewhere, so another form may be lower in them. Each value is for the lowest structure found in which the adsorbate stays whole, counted from the clean slab and the free adsorbate, and is negative for binding. A member that reacted in every start, or in effect in its lowest structure, is missing. Reactions weren't searched for and no barrier was calculated, so a member with no remark on a lower product may be only metastable too. Members can also differ in their cell, as each one's coverage shows, and unlike surfaces in their slab's thickness and in how fully they're ended."], "members": [{"member": "Cl2", "note": "1.0 per nm²; Cl bonded to the surface's Ga at 2.34 Å; the search also met a lower product of a reaction, at -3.25 eV in r²SCAN+rVV10; its class is unchecked against measurements", "r²SCAN+rVV10": -0.91, "rev-vdW-DF2": -0.84, "RPBE-D3": -0.79, "HSE06-D3": -0.76, "ωB97M-V": -0.34}, {"member": "BCl3", "note": "1.0 per nm²; Cl partly bonded to the surface's Ga at 2.84 Å; the search also met a lower product of a reaction, at -3.29 eV in r²SCAN+rVV10; its class is unchecked against measurements", "r²SCAN+rVV10": -0.65, "rev-vdW-DF2": -0.5, "RPBE-D3": -0.46, "HSE06-D3": -0.73, "ωB97M-V": -0.71}], "agreement": {"margin": 0.05, "all methods": {"on_each_member's_sign": {"agree": 2, "disagree": 0}, "on_each_pair's_order": {"agree": 0, "disagree": 1}}, "rev-vdW-DF2 against r²SCAN+rVV10": {"on_each_member's_sign": {"agree": 2, "disagree": 0}, "on_each_pair's_order": {"agree": 1, "disagree": 0}, "mean_difference": 0.11, "mean_absolute_difference_as_percent_of_the_mean_size": 14.1, "mean_absolute_difference_in_changes_between_members_as_percent_of_their_mean_size": 30.8}, "RPBE-D3 against r²SCAN+rVV10": {"on_each_member's_sign": {"agree": 2, "disagree": 0}, "on_each_pair's_order": {"agree": 1, "disagree": 0}, "mean_difference": 0.155, "mean_absolute_difference_as_percent_of_the_mean_size": 19.9, "mean_absolute_difference_in_changes_between_members_as_percent_of_their_mean_size": 26.9}, "HSE06-D3 against r²SCAN+rVV10": {"on_each_member's_sign": {"agree": 2, "disagree": 0}, "on_each_pair's_order": {"agree": 0, "disagree": 0, "too_close_to_tell": 1}, "mean_difference": 0.035, "mean_absolute_difference_as_percent_of_the_mean_size": 14.7, "mean_absolute_difference_in_changes_between_members_as_percent_of_their_mean_size": 88.5}, "ωB97M-V against r²SCAN+rVV10": {"on_each_member's_sign": {"agree": 2, "disagree": 0}, "on_each_pair's_order": {"agree": 0, "disagree": 1}, "mean_difference": 0.255, "mean_absolute_difference_as_percent_of_the_mean_size": 40.4, "mean_absolute_difference_in_changes_between_members_as_percent_of_their_mean_size": 242.3}}}]}